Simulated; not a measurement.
{"material": "Im-3m Nb(100) on Pmc2₁ AlGaN₂(010) [wurtzite (10-10)]", "family": "metals on semiconductors and insulators", "design": {"substrate": "AlGaN2", "film": "Nb", "fit": 1}, "method": "One abrupt interface between two stoichiometric slabs in vacuum, at 0 K, with the film strained to the substrate. Indices are on the axes of each space group's standard setting. Each crystal was relaxed beforehand in r²SCAN+rVV10 in VASP. The learned potential PET-MAD ranked its faces and endings, and with D3 chose the arrangement, and but for magnetic metals and some other magnets set the film's thinning and inner displacements and each slab's far face, which DFT holds as they are. r²SCAN+rVV10 in our DFT code (PAW, 480 eV, dipole correction) relaxed up to 6 Å on each side of the interface, and the same atoms of each slab alone, for up to three pairs of endings. The values are those of the pair with the highest work of separation less the cost of its two cuts, which is the potential's less what the bare slabs gain in DFT. Band edges are those of the unstrained bulk crystals in HSE06, plus any spin–orbit shift from r²SCAN in VASP, lined up by the atoms' potentials in each slab's middle, and followed to the interface along any field there.", "check_against_measurements": {"summary": "The barriers were compared with published measurements on 249 pairs, whatever face was measured and with a pair's two barriers related by its measured gap, and were 0.45 eV off for electrons and 0.53 for holes (root mean square), with the largest misses on wide gaps. Their differences between two substrates under one metal beat predicting none, though for electrons only narrowly without the gaps of over 5 eV, but those between two metals on one substrate didn't: they were 0.44 eV off against 0.38, though 70% of those measured at 0.2 eV or more had the right sign. The works were compared with those of 62 pairs, mostly from liquid drops on ceramics or glass and then raised by 28% (the median by which the solid metals' calculated surface energies exceed their liquids' measured surface tensions), and were 0.76 J/m² too high on average, most of all on nitrides, SiC and diamond, and their differences were worse than predicting none (1.04 against 0.54 J/m²). The dipole is unchecked. Where two metals' barriers were calculated to differ by 0.65 eV or more, the measured difference was typically a third of that, so a ranking of metals is the calculation's, and may not hold in real contacts. The 25 electron barriers that were calculated at 0.6 eV or less, with 1.5 eV or more for holes, were 0.5 eV too low on average. About a fifth of the library was added after this comparison: most of its magnets, ordered alloys and semimetals, every crystal of over 24 atoms, and those with Pr, Nd or a noble gas. Eleven electron barriers with those metals, seven of them Cr's, were then 0.77 eV off, or 0.43 without Cr on BN, which was 2.2 eV too low. Three more were stopped unfinished.", "properties": {"electron barrier": {"bar": "missed, with an error in a change of substrate of 0.63 eV, against a bar of 0.40 and 1.31 for predicting no change", "least_change_taken_as_resolved": "0.65 eV"}, "hole barrier": {"bar": "missed, with an error in a change of substrate of 0.80 eV, against a bar of 0.40 and 1.71 for predicting no change", "least_change_taken_as_resolved": "0.8 eV"}}, "failed": {"a barrier's change between two metals on one substrate": "an error of 0.44 eV, against a bar of 0.40 and 0.38 for predicting no change", "work of separation": "an error in a change of 1.04 J/m², against a bar of 0.45 and 0.54 for predicting no change"}}, "known_limit": "Against measurements of liquid metals on crystals with a gap, this method's works of separation did worse than predicting no change. They are those of ideal, clean faces, and can be many times the measured ones, above all on diamond, SiC and nitrides.", "warnings": ["Under this face, AlGaN₂'s ordered cell has planes with unlike shares of Ga and Al, where a random alloy's are alike. So its bare levels and the values belong to this ordering and ending, and needn't be the alloy's.", "AlGaN₂ is a small ordered cell, which stands for a crystal whose mixed atoms are usually disordered. Its gap and band edges may differ from a random one's by a few tenths of an eV.", "Nothing tests how far the two crystals would react in time, or whether this interface could be grown. Other faces, endings or oxygen contents can give very different values."], "substrate": {"formula": "AlGaN2", "space_group": "Pmc2_1", "lattice_lengths_A": [3.141, 5.435, 5.088], "face": "(010)", "cells_in_the_ending": 1, "outer_planes_before_relaxing": "GaN, AlN at 0.9 Å, AlN at 2.7 Å", "on_the_relaxed_bare_face": "each element's outermost atom lies at a depth of 0.0 Å for N, 0.2 Å for Ga and 0.8 Å for Al", "hse06_gap_eV": 4.39, "r2scan_rvv10_gap_without_spin_orbit_coupling_eV": 3.55, "spin_orbit_coupling_included": true, "bare_ionisation_energy_eV": 6.84, "bare_electron_affinity_eV": 2.45}, "film": {"formula": "Nb", "space_group": "Im-3m", "lattice_lengths_A": [3.294, 3.294, 3.294], "face": "(100)", "cells_in_the_ending": 1, "outer_planes_before_relaxing": "Nb, Nb at 1.6 Å", "note": "The lattice lengths are the unstrained crystal's, and the bare levels the strained film's.", "bare_work_function_eV": 3.72}, "fit": "3 cells of Nb(100) on 2 of AlGaN₂(010), with [001] along [100], in 32.0 Å² and 85 atoms; the film is strained by +3.0% and −4.6% in the plane and +1.2% along its normal", "values": {"electron_barrier_eV": 1.47, "hole_barrier_eV": 2.92, "work_of_separation_J_per_m2": 3.05, "shortest_distance_across_A": 2.16, "interface_dipole_eV": -0.21}, "standard_errors": {}, "definitions": {"electron_barrier_eV": "The substrate's conduction edge less the Fermi level.", "hole_barrier_eV": "The Fermi level less the substrate's valence edge.", "work_of_separation_J_per_m2": "The energy to part the interface into two relaxed slabs, with the film still strained.", "shortest_distance_across_A": "The shortest distance between an atom of the substrate and one of the film.", "interface_dipole_eV": "How far joining raises the film's levels against the substrate's, from where a common vacuum level puts them."}, "search": ["the learned potential PET-MAD, with D3's dispersion, relaxed 32 placings, and has a work of separation of 3.33 J/m² for this one", "AlGaN₂ ends, before relaxing and in one cell of its face, in GaN, AlN at 0.9 Å, AlN at 2.7 Å", "AlGaN₂'s indices are on its ordered cell's axes, and its (010) is the (10-10) face of its parent wurtzite"], "other_endings": [], "bonding": "shortest distance across 2.16 Å (Nb–N, the film's atom first); contacts within 1.17 times their covalent radii and 0.7 Å of both atoms' shortest: Nb–N 12.5 per nm² at 2.16–2.60 Å, Nb–Ga 12.5 per nm² at 2.69–3.10 Å, Nb–Al 6.3 per nm² at 2.79–2.83 Å", "structure": {"cell_A": [[3.141, 0.0, 0.0], [0.0, 10.175, 0.0], [0.0, 0.0, 44.8]], "symbols": "Ga N Al N N Al N Ga Ga N Al N N Al N Ga Ga N Al N N Al N Ga Ga N Al N N Al N Ga Ga N Al N N Al N Ga Ga N Al N N Al N Ga Ga N Al N N Al N Ga Ga N Al N N Al N Ga Nb Nb Nb Nb Nb Nb Nb Nb Nb Nb Nb Nb Nb Nb Nb Nb Nb Nb Nb Nb Nb", "substrate_atoms": 64, "positions_from_the_learned_potential_A": [[3.14, 0.17, 6.85], [0.0, 1.96, 6.64], [1.57, 2.53, 7.4], [1.57, 4.42, 7.51], [1.57, 1.89, 9.24], [1.57, 0.01, 9.33], [3.14, 4.5, 10.15], [3.14, 2.53, 10.17], [0.0, 0.0, 12.01], [0.0, 1.96, 12.04], [1.57, 2.54, 12.91], [1.57, 4.43, 12.95], [1.57, 1.89, 14.68], [1.57, 0.0, 14.71], [0.0, 4.51, 15.59], [0.0, 2.55, 15.62], [0.0, 0.0, 17.45], [0.0, 1.96, 17.47], [1.57, 2.54, 18.35], [1.57, 4.43, 18.38], [1.57, 1.89, 20.11], [1.57, 0.0, 20.15], [0.0, 4.51, 21.02], [0.0, 2.55, 21.05], [0.0, 0.01, 22.83], [3.13, 1.98, 22.92], [1.56, 2.58, 23.77], [1.56, 4.47, 23.84], [1.52, 1.9, 25.52], [1.57, 0.05, 25.43], [3.11, 4.39, 26.53], [3.07, 2.33, 26.59], [3.14, 5.26, 6.85], [0.0, 7.05, 6.64], [1.57, 7.62, 7.4], [1.57, 9.51, 7.51], [1.57, 6.98, 9.24], [1.57, 5.1, 9.33], [3.14, 9.59, 10.15], [3.14, 7.62, 10.17], [0.0, 5.09, 12.01], [0.0, 7.05, 12.04], [1.57, 7.63, 12.91], [1.57, 9.52, 12.95], [1.57, 6.98, 14.68], [1.57, 5.09, 14.71], [0.0, 9.6, 15.59], [0.0, 7.63, 15.62], [0.0, 5.09, 17.45], [0.0, 7.05, 17.47], [1.57, 7.63, 18.35], [1.57, 9.52, 18.38], [1.57, 6.98, 20.11], [1.57, 5.09, 20.15], [0.0, 9.6, 21.02], [0.0, 7.63, 21.05], [3.14, 5.1, 22.87], [0.02, 7.04, 22.93], [1.59, 7.62, 23.79], [1.57, 9.5, 23.75], [1.63, 7.0, 25.62], [1.56, 5.08, 25.6], [3.14, 9.74, 26.42], [0.08, 7.78, 26.55], [1.6, 0.24, 38.16], [0.03, 8.73, 36.65], [1.6, 0.25, 34.98], [0.03, 8.73, 33.31], [1.57, 0.28, 31.53], [0.02, 8.67, 29.98], [1.44, 0.02, 28.19], [1.6, 7.03, 38.16], [0.03, 5.34, 36.65], [1.6, 7.04, 34.98], [0.03, 5.34, 33.31], [1.63, 7.09, 31.75], [0.02, 5.33, 30.23], [1.73, 6.8, 28.55], [1.6, 3.64, 38.16], [0.03, 1.95, 36.65], [1.6, 3.64, 34.98], [0.03, 1.95, 33.31], [1.55, 3.54, 31.62], [3.11, 1.96, 29.7], [1.31, 4.07, 28.24]], "relaxed_positions_A": [[3.14, 0.17, 6.85], [0.0, 1.96, 6.64], [1.57, 2.53, 7.4], [1.57, 4.42, 7.51], [1.57, 1.89, 9.24], [1.57, 0.01, 9.33], [3.14, 4.5, 10.15], [3.14, 2.53, 10.17], [0.0, 0.0, 12.01], [0.0, 1.96, 12.04], [1.57, 2.54, 12.91], [1.57, 4.43, 12.95], [1.57, 1.89, 14.68], [1.57, 0.0, 14.71], [0.0, 4.51, 15.59], [0.0, 2.55, 15.62], [0.0, 0.0, 17.45], [0.0, 1.96, 17.47], [1.57, 2.54, 18.35], [1.57, 4.43, 18.38], [1.57, 1.89, 20.11], [1.57, 0.0, 20.15], [0.0, 4.51, 21.02], [0.0, 2.55, 21.05], [0.01, 0.01, 22.86], [3.13, 1.97, 22.91], [1.56, 2.56, 23.8], [1.57, 4.45, 23.82], [1.52, 1.86, 25.54], [1.58, 0.01, 25.47], [3.13, 4.38, 26.48], [3.06, 2.3, 26.65], [3.14, 5.26, 6.85], [0.0, 7.05, 6.64], [1.57, 7.62, 7.4], [1.57, 9.51, 7.51], [1.57, 6.98, 9.24], [1.57, 5.1, 9.33], [3.14, 9.59, 10.15], [3.14, 7.62, 10.17], [0.0, 5.09, 12.01], [0.0, 7.05, 12.04], [1.57, 7.63, 12.91], [1.57, 9.52, 12.95], [1.57, 6.98, 14.68], [1.57, 5.09, 14.71], [0.0, 9.6, 15.59], [0.0, 7.63, 15.62], [0.0, 5.09, 17.45], [0.0, 7.05, 17.47], [1.57, 7.63, 18.35], [1.57, 9.52, 18.38], [1.57, 6.98, 20.11], [1.57, 5.09, 20.15], [0.0, 9.6, 21.02], [0.0, 7.63, 21.05], [3.14, 5.09, 22.88], [0.02, 7.04, 22.91], [1.59, 7.61, 23.79], [1.58, 9.5, 23.75], [1.63, 6.98, 25.58], [1.58, 5.07, 25.6], [3.15, 9.7, 26.43], [0.08, 7.73, 26.57], [1.52, 0.33, 38.2], [-0.05, 8.82, 36.69], [1.52, 0.34, 35.02], [-0.05, 8.82, 33.35], [1.51, 0.34, 31.61], [-0.03, 8.74, 30.02], [1.42, 0.04, 28.25], [1.52, 7.12, 38.2], [-0.05, 5.43, 36.69], [1.52, 7.12, 35.02], [-0.05, 5.43, 33.35], [1.57, 7.17, 31.74], [-0.05, 5.33, 30.23], [1.71, 6.77, 28.58], [1.52, 3.72, 38.2], [-0.05, 2.03, 36.69], [1.52, 3.73, 35.02], [-0.05, 2.04, 33.35], [1.49, 3.62, 31.69], [3.07, 2.02, 29.74], [1.23, 4.08, 28.23]], "largest_force_eV_per_A": 0.057}, "run_times": ["structure search with the learned potential PET-MAD and D3 (85 atoms): 163 s on 16 vCPUs (Intel Xeon).", "r²SCAN+rVV10 potentials and edges of a bulk crystal in our DFT code (8 atoms): 5 s on 16 vCPUs (AMD EPYC).", "HSE06 band edges of a bulk crystal in our DFT code (8 atoms): 7 s on 16 vCPUs (AMD EPYC).", "r²SCAN+rVV10 relaxation of a slab in our DFT code, 3 runs (21 to 85 atoms): 27 to 205 s each on 16 vCPUs (AMD EPYC).", "r²SCAN+rVV10 single point of a slab in our DFT code, 3 runs (21 to 85 atoms): 16 to 132 s each on 16 vCPUs (AMD EPYC)."]}